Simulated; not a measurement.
{"formula": "ScZr3Mo8", "space_group": "R3m", "property": "Bader charges", "method": {"name": "r²SCAN, with Bader's analysis of the density", "program": "our DFT code", "known_error": "In our tests on over 100 crystals, our DFT code's and VASP's mean charges of an element differed by 0.01 e in the median, and by about 0.3 e at most, in perchlorates, where our DFT code's match a calculation with all the electrons."}, "notes": ["Sites are numbered by element in the order of the structure's list, and are given only where an element's atoms differ by 0.05 e or more.", "A Bader charge is not an oxidation state: in a salt it's usually smaller, and in an alloy it also counts how the atoms share the space.", "Our own script averages the atoms' charges, and gives any maximum of the density on a bond between two like atoms of a non-metal or metalloid to those atoms.", "Electrons between the atoms, as in an electride, count as an atom's unless the density has a maximum there."], "values": {"mean_charges_e": {"Sc": 1.53, "Zr": 1.4, "Mo": -0.72}, "charges_of_unlike_sites_e": {"Zr1": 1.4, "Zr2": 1.42, "Zr3": 1.37}, "mean_basin_volumes_Å3": {"Sc": 11.1, "Zr": 15.1, "Mo": 20.2}}, "structure": {"cell": {"a": 5.363, "c": 26.271}, "sites": [["Sc", "3a", 0, 0, 0], ["Zr", "3a", 0, 0, 0.125], ["Zr", "3a", 0, 0, 0.5002], ["Zr", "3a", 0, 0, 0.6252], ["Mo", "3a", 0, 0, 0.3126], ["Mo", "3a", 0, 0, 0.8126], ["Mo", "9b", 0.1667, 0.8333, 0.3958], ["Mo", "9b", 0.1665, 0.8335, 0.896]], "relaxed_in": "r²SCAN", "starting_structure": "a guess, made by putting other elements into another crystal's structure, and relaxing or resizing it with learned potentials"}, "ground_state": {"method": "r²SCAN", "program": "our DFT code", "energy_above_hull_meV_per_atom": 0, "magnetic_order": "none"}, "run_times": {"this_property": ["Our DFT code, r²SCAN single point with Bader charges (12 atoms, 500 k-points): 52 s on 4 vCPUs (AMD EPYC)."]}}